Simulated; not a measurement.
{"property": "how strain changes a point defect's energies", "host": "zinc-blende GaAs", "formula": "GaAs", "defect": "Si on a site of Ga paired with a vacancy of As", "symbol": "Si_Ga–v_As", "method": "Plane-wave PAW DFT, in a supercell of 256 sites with one k-point away from Γ, Gaussian smearing of 0.01 eV and no symmetry, at 0 K and without vibrations, dispersion or spin–orbit coupling. Each charge starts from its own lowest site, structure and spin, which a search of many sites, rebonded shapes and random moves had found in r²SCAN and HSE06, without strain and with an older build. Other low shapes or spins were tried again here, and any that came lower was taken. HSE06 relaxed the atoms to 0.005 eV/Å without strain, and to 0.01 at each strain of the series. DD-r²SCAN and r²SCAN each moved the atoms again, without strain. Each method has its own lattice and elastic constants, and its cutoff's middle is 390 eV in HSE06, 450 eV in DD-r²SCAN and 450 eV in r²SCAN. DD-r²SCAN is a dielectric-dependent global hybrid on r²SCAN, whose 8.6% of exact exchange is the inverse of r²SCAN's optical permittivity. G₀W₀ gives only the slope of the host's gap, on r²SCAN's orbitals and lattice and among 6×6×6 k-points, and warned that its gap or screening isn't converged. Each relaxed cell was searched for lower electronic states. A strained one starts from the unstrained structure and magnetic order, so another form may come lower under strain. Dipoles come from the stress less the perfect supercell's, averaged over the defect's own symmetry. Charged formation energies have Kumagai and Oba's correction, with r²SCAN's static permittivity and its slope in the strain. Their dipoles take the band edge's own slope, in place of the program's estimated offset.", "known_error": "Against measurements, and as a share of their mean size, HSE06 missed the volumes of 12 dopants in Si, Ge, GaAs and diamond by 20% on average, the pressure shifts of 16 levels in Si, Ge, GaAs and InP by 19%, and the traceless dipoles of 6 defects in Si and diamond by 26%, with every clear sign right. Most of those levels' shifts are largely the band's own. No other host was checked, and so no oxide or nitride.", "definitions": "Strain and stress are positive in tension. The conventional cell's a lies along x and its b in the plane of x and y, and tensors are listed as xx, yy, zz, yz, xz and xy. The elastic dipole is minus the formation energy's slope in the strain, with the atoms' chemical potentials fixed. The relaxation volume is that energy's slope in the pressure, where 1 Å³ is 6.24 meV/GPa. It's the crystal's change of volume at a fixed number of sites. An atom's listed neighbours are only its nearest, and may leave out bonds that are over about a tenth longer. So these volumes and the series leave out the new site that a vacancy's atom may take elsewhere, which its formation volume and enthalpy would include. A charged defect's values depend on where its electrons go, and have the Fermi level tied to the valence band's top unless they name the conduction band. Where a strain splits either edge, dipoles and slopes take its mean, while the series takes the highest valence state and the lowest conduction one. Under biaxial strain the crystal is a film on the named plane with a free face, and under uniaxial stress a bar along the named direction with free sides, both by linear elasticity. Slopes are for the printed orientation under each equivalent plane or direction. The series takes at each sign the one that lowers the energy most, as if the defect could turn. Each charge is oriented and turned by itself, so the difference of two charges' printed slopes needn't be a level's.", "notes": ["At the charge +2: In the search this pair lay above its separated parts at every Fermi level, so it isn't bound, and would last only while they can't move.", "By the search it can also take the charge -1, at which it wasn't strained."], "host_crystal": {"space_group": "F-43m", "a_b_c_Å": {"HSE06": [5.684, 5.684, 5.684], "DD-r²SCAN": [5.658, 5.658, 5.658], "r²SCAN": [5.668, 5.668, 5.668]}, "volume_per_atom_Å3": {"HSE06": 22.95, "DD-r²SCAN": 22.64, "r²SCAN": 22.76}, "bulk_modulus_GPa": {"HSE06": 72, "DD-r²SCAN": 75, "r²SCAN": 72}, "elastic_constants_in_HSE06_GPa": {"C11": 117, "C12": 50, "C44": 60}, "band_gap_eV": {"HSE06": 1.28, "DD-r²SCAN": 1.4, "r²SCAN": 0.96}, "gap_under_pressure_meV_per_GPa": {"HSE06": 117.0, "DD-r²SCAN": 113.9, "r²SCAN": 110.7, "G₀W₀": 123.9}, "dipole_to_add_per_unit_charge_for_the_conduction_band_in_HSE06_eV": [8.4, 8.4, 8.4, 0.0, 0.0, 0.0]}, "states": [{"charge": 2, "net_spin_μB": 0, "structure_in_HSE06": {"point_group_within_0.04_Å": "3m", "in_words": "One Si has 3 As at 2.45 Å, and lies 0.32 Å from a site of Ga, which in the perfect crystal has 4 neighbours at a mean 2.46 Å. A site of As, which in the perfect crystal has 4 neighbours at a mean 2.46 Å, is empty, with 1 Si at 2.14 Å and 3 Ga at 2.87 Å from its middle. The host's other largest moves are Ga by 0.41 Å, Ga by 0.41 Å and Ga by 0.41 Å.", "nearest_atoms_Å": ["Si -0.62 -0.62 0.62", "As -2.15 -2.15 -0.52", "As 0.52 -2.15 2.15", "As -2.15 0.52 2.15", "Ga 2.27 -1.06 -2.27", "Ga -1.06 2.27 -2.27", "Ga 2.27 2.27 1.06"]}, "Bader_charges_and_volumes_in_HSE06": "Si +0.63 e and 27.9 Å³; the perfect host's As -0.82 e and 29.4 Å³; the perfect host's Ga +0.82 e and 16.5 Å³", "elastic_dipole_eV": {"HSE06": [2.2, 2.2, 2.2, -0.4, -0.4, 0.4], "DD-r²SCAN": [1.9, 1.9, 1.9, -0.3, -0.3, 0.3], "r²SCAN": [1.8, 1.8, 1.8, -0.3, -0.3, 0.3]}, "relaxation_volume_Å3": {"HSE06": 4.9, "DD-r²SCAN": 4.0, "r²SCAN": 4.0}, "relaxation_volume_with_the_Fermi_level_at_the_conduction_band_Å3": {"HSE06": 42.4, "DD-r²SCAN": 40.5, "r²SCAN": 39.4}, "slopes_of_the_formation_energy": {"meV_per_%_of_biaxial_strain": {"(0 0 1), (0 1 0), (1 0 0)": {"HSE06": -25, "DD-r²SCAN": -21, "r²SCAN": -21}}, "meV_per_%_of_strain_under_uniaxial_stress": {"[1 1 0], [1 0 -1], [0 1 -1]": {"HSE06": -16, "DD-r²SCAN": -14, "r²SCAN": -13}, "[1 -1 0], [0 1 1], [1 0 1]": {"HSE06": -9, "DD-r²SCAN": -7, "r²SCAN": -7}}}}, {"charge": 0, "net_spin_μB": 0, "structure_in_HSE06": {"point_group_within_0.04_Å": "m", "in_words": "One Si has 3 As at 2.44 to 2.47 Å, and lies 0.25 Å from a site of Ga, which in the perfect crystal has 4 neighbours at a mean 2.46 Å. A site of As, which in the perfect crystal has 4 neighbours at a mean 2.46 Å, is empty, with 2 Ga at 2.00 Å, 1 Si at 2.22 Å and 1 Ga at 2.85 Å from its middle. The host's other largest moves are Ga by 0.63 Å, Ga by 0.63 Å, Ga by 0.39 Å and As by 0.33 Å.", "nearest_atoms_Å": ["Si 0.62 0.67 0.62", "Ga -1.62 -2.11 0.33", "Ga 0.33 -2.11 -1.62", "As 2.19 2.17 -0.51", "As -0.51 2.17 2.19", "As 2.15 -0.55 2.15", "Ga -2.27 1.00 -2.27", "As 1.99 -0.74 -3.24"]}, "Bader_charges_and_volumes_in_HSE06": "Si +0.65 e and 23.1 Å³", "elastic_dipole_eV": {"HSE06": [-10.2, -2.9, -10.2, 2.6, 7.4, 2.6], "DD-r²SCAN": [-10.3, -2.7, -10.3, 2.7, 7.4, 2.7], "r²SCAN": [-10.1, -2.7, -10.1, 2.6, 7.1, 2.6]}, "relaxation_volume_Å3": {"HSE06": -17.2, "DD-r²SCAN": -16.7, "r²SCAN": -16.9}, "slopes_of_the_formation_energy": {"meV_per_%_of_biaxial_strain": {"(0 0 1), (1 0 0)": {"HSE06": 44, "DD-r²SCAN": 42, "r²SCAN": 42}, "(0 1 0)": {"HSE06": 179, "DD-r²SCAN": 184, "r²SCAN": 178}}, "meV_per_%_of_strain_under_uniaxial_stress": {"[1 1 0], [0 1 1]": {"HSE06": -5, "DD-r²SCAN": -7, "r²SCAN": -6}, "[1 -1 0], [0 1 -1]": {"HSE06": 48, "DD-r²SCAN": 48, "r²SCAN": 47}, "[1 0 -1]": {"HSE06": 163, "DD-r²SCAN": 166, "r²SCAN": 160}, "[1 0 1]": {"HSE06": 12, "DD-r²SCAN": 15, "r²SCAN": 15}}}}], "levels": [{"transition": "(+2/0)", "above_the_valence_band_eV": {"HSE06": 0.57, "DD-r²SCAN": 0.52, "r²SCAN": 0.31}, "growth_of_its_distance_from_the_valence_band_meV_per_GPa": {"HSE06": -69, "DD-r²SCAN": -64, "r²SCAN": -65}, "growth_of_its_distance_from_the_conduction_band_meV_per_GPa": {"HSE06": 186, "DD-r²SCAN": 178, "r²SCAN": 176}}], "agreement_of_the_methods": "Each of the defect's volumes and slopes has 3 methods. Of the 13 that aren't close to zero, they agree on every sign, and their range is a median 7% of the largest size. They agree on the order of the charges' volumes.", "series_in_HSE06": {"hydrostatic_pressure": {"volume_change_%": [-1.5, 0.0, 1.5], "pressure_GPa": [1.12, 0.0, -1.04], "band_gap_eV": [1.413, 1.285, 1.158], "charge_+2": {"change_in_formation_energy_meV": [24, 0, -38], "the_same_at_the_conduction_band_meV": [281, 0, -291], "mean_distance_from_Si_to_its_3_nearest_As_Å": [2.443, 2.454, 2.464], "mean_distance_from_an_empty_site_of_As_to_its_neighbours_Å": [2.642, 2.689, 2.733]}, "charge_0": {"change_in_formation_energy_meV": [-125, 0, 107], "mean_distance_from_Si_to_its_3_nearest_As_Å": [2.443, 2.453, 2.464], "mean_distance_from_an_empty_site_of_As_to_its_neighbours_Å": [2.233, 2.267, 2.299]}, "(+2/0)_above_the_valence_band_eV": [0.492, 0.566, 0.638]}, "biaxial_strain_on_(0 0 1)_unless_another_is_named": {"strain_%": [-2.0, -1.0, 0.0, 1.0, 2.0], "stress_GPa": [-2.67, -1.29, 0.0, 1.2, 2.32], "volume_change_per_unit_strain": 1.15, "band_gap_eV": [1.392, 1.342, 1.285, 1.114, 0.947], "rise_of_the_valence_top_beyond_its_mean_slope_meV": [82, 39, 0, 72, 141], "what_spin–orbit_coupling_would_add_to_that_rise_meV": [1, 1, 0, -29, -48], "charge_+2": {"change_in_formation_energy_meV": [154, 89, 0, 107, 184], "the_same_at_the_conduction_band_meV": [369, 203, 0, -234, -491], "mean_distance_from_Si_to_its_3_nearest_As_Å": [2.438, 2.446, 2.454, 2.461, 2.47], "mean_distance_from_an_empty_site_of_As_to_its_neighbours_Å": [2.613, 2.655, 2.689, 2.722, 2.756]}, "charge_0": {"plane": ["(0 1 0)", "(0 1 0)", null, "(0 0 1)", "(0 0 1)"], "change_in_formation_energy_meV": [-449, -199, 0, 34, 50], "mean_distance_from_Si_to_its_3_nearest_As_Å": [2.442, 2.447, 2.453, 2.463, 2.472], "mean_distance_from_an_empty_site_of_As_to_its_neighbours_Å": [2.2, 2.243, 2.267, 2.294, 2.321]}, "(+2/0)_above_the_valence_band_eV": [0.265, 0.422, 0.566, 0.53, 0.499]}, "uniaxial_stress_along_[1 1 0]_unless_another_is_named": {"strain_%": [-1.0, 0.0, 1.0], "stress_GPa": [-1.25, 0.0, 1.19], "volume_change_per_unit_strain": 0.56, "band_gap_eV": [1.27, 1.285, 1.2], "rise_of_the_valence_top_beyond_its_mean_slope_meV": [59, 0, 34], "what_spin–orbit_coupling_would_add_to_that_rise_meV": [-24, 0, -7], "charge_+2": {"direction": ["[1 -1 0]", null, "[1 1 0]"], "change_in_formation_energy_meV": [121, 0, 46], "the_same_at_the_conduction_band_meV": [92, 0, -124], "mean_distance_from_Si_to_its_3_nearest_As_Å": [2.447, 2.454, 2.454], "mean_distance_from_an_empty_site_of_As_to_its_neighbours_Å": [2.674, 2.689, 2.707]}, "charge_0": {"direction": ["[1 0 -1]", null, "[1 1 0]"], "change_in_formation_energy_meV": [-170, 0, -10], "mean_distance_from_Si_to_its_3_nearest_As_Å": [2.447, 2.453, 2.455], "mean_distance_from_an_empty_site_of_As_to_its_neighbours_Å": [2.265, 2.267, 2.277]}, "(+2/0)_above_the_valence_band_eV": [0.421, 0.566, 0.539]}}, "run_times": ["r²SCAN relaxation and search for lower states of the perfect supercell, in the DFT code (256 atoms): 281 s on 32 vCPUs (AMD EPYC).", "r²SCAN relaxation, in the DFT code, 5 runs (255 atoms): 330 to 548 s each on 16 vCPUs (AMD EPYC, Intel Xeon).", "HSE06 relaxation and search for lower states of the perfect supercell, in the DFT code (256 atoms): 90 s on one H200.", "HSE06 relaxation and search for lower states, in the DFT code, 2 runs (255 atoms): 97 to 103 s each on one H100.", "HSE06 relaxations and searches for lower states under strain of the perfect supercell, in the DFT code, 6 runs (256 atoms): 169 to 315 s each on one H200.", "HSE06 relaxations and searches for lower states under strain, in the DFT code, 2 runs (255 atoms): 754 to 757 s each on one H100.", "DD-r²SCAN relaxation and search for lower states of the perfect supercell, in the DFT code (256 atoms): 122 s on one H200.", "DD-r²SCAN relaxation and search for lower states, in the DFT code, 2 runs (255 atoms): 120 to 136 s each on one H100.", "r²SCAN relaxation and search for lower states, in the DFT code, 2 runs (255 atoms): 555 to 557 s each on 32 vCPUs (AMD EPYC 9755)."]}